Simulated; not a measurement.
{"formula": "La5Ir2In", "space_group": "I4/mcm", "property": "magnetic ground state among collinear orders", "method": {"name": "r²SCAN", "program": "dft", "known_error": "On metals with no moment on V to Ni or in an f shell in our tests, it told rightly whether a magnet has a net moment or is an antiferromagnet in 4 of 7, gave moments to 7 of 18 that have no magnetic order, and made weak magnets' moments several times too large. Its competing phases and elements may have used any of our builds. Put on one zero, their energies agreed within 0.13 meV per atom in nine of ten, but about one magnetic run in fifty ended in another state."}, "notes": ["The moments are spins alone, and a site's is that within a sphere whose radius is about 0.4 of its atom's shortest bond.", "A label such as La2 counts that element's sites, in the structure's order.", "The values with spin–orbit coupling rest on a further run, with no atom moved and the spins started along c. All the others leave it out."], "caution": "Some of these results are doubtful; see the notes after them.", "values": {"magnetic_order": "ferromagnetic", "kind_of_order_is_decided_in_this_method": true, "net_moment_μB_per_formula_unit": 0.9, "magnetisation_T": 0.044, "site_moments_μB": {"La2": 0.06}, "spin_polarisation_at_fermi_level_percent": -5, "with_spin_orbit": {"net_spin_moment_μB_per_formula_unit": 0.61}, "without_it_on_the_same_k_points": {"net_spin_moment_μB_per_formula_unit": 0.75}, "list_of_orders": [{"order": "parallel spins", "energy_meV_per_magnetic_atom": 0}, {"order": "no moments", "energy_meV_per_magnetic_atom": 5.9}]}, "structure": {"cell": {"a": 8.115, "c": 14.409}, "sites": [["La", "4c", 0, 0, 0], ["La", "16l", 0.1615, 0.6615, 0.1303], ["Ir", "8h", 0.3604, 0.8604, 0], ["In", "4a", 0, 0, 0.25]], "relaxed_in": "r²SCAN", "starting_structure": "a guess, made by putting other elements into another crystal's structure, and relaxing or resizing it with learned potentials"}, "ground_state": {"method": "r²SCAN", "program": "dft", "energy_above_hull_meV_per_atom": 0}, "notes_on_the_results": {"notes": ["By their coarse meshes of k-points, the list's energies can be several meV off.", "The polarisation is averaged over about 0.1 eV, and is negative since it favours the minority spin.", "In a separate calculation of its elastic constants at 0 K, a strain lowered the structure's energy, so it came out mechanically unstable. These values are for it undistorted.", "DFT often gives a metal weak moments that the real one lacks, so this one's may not be real.", "This is the lowest state found from eight collinear starts. The list's distances and energies, per magnetic atom, are from rougher runs with fewer k-points, on the structure relaxed from parallel spins. With the full k-points, and relaxed only where that promised a gain, the best other state lies 5.8 meV per magnetic atom higher. Most of the moment lies outside the spheres of the atoms that count as magnetic, so these energies aren't couplings between those atoms' spins. The atoms that count as magnetic here are 4/5 of the La."]}}